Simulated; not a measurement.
{"formula": "Ca2GaAl7", "space_group": "P4mm", "property": "orbital make-up of the electronic states", "method": {"name": "r²SCAN, with Löwdin's projections of the states", "program": "our DFT code", "known_error": "In our tests on 61 crystals, our DFT code and VASP agreed within 0.05 eV on a centre and 1 point on a share nine times in ten, but another choice of orbitals often changes a share by 10 to 60% of itself, and typically moves a centre by 0.1 eV, or by 0.3 for an early metal's d and 0.7 for a metal's p."}, "notes": ["Our DFT code projects the states on free atoms' orbitals, made orthogonal by Löwdin's method, and our own script averages over energy, so counts and shares are approximate.", "A shell's centre is the mean energy of the middle 80% of its filled states, over all its element's atoms, and its marks are the means around their 10% and 90% points. Its count includes its share of the bonds, so a formally empty shell has one too.", "Energies are from the Fermi level, and states are counted down to −17 eV. A shell may have gaps between its marks, so its centre is a mean and needn't be a level. Weight in a distant band can pull a mark far out, and the centre too.", "Densities of states are of both spins, and are converged to about 5%, except beside narrow peaks and in dips. Those at the Fermi level are averaged over about 0.1 eV, so beside a steep edge they take in its tail.", "The rest of the states lies in shells that aren't named, such as most elements' outer s, or in no orbital, as between the atoms. Most metals' empty p shells aren't projected on, so their neighbours' counts and shares take in part of that weight.", "The empty d shell of Ca is projected on for the shares, and not for the counts.", "The d shell of Ca is wide enough to take in part of the neighbours' states, so its weight at the Fermi level can be too high."], "values": {"filled_shells": {"Ga 4s": {"electrons_per_atom": 1.1, "centre_eV": -7.33, "lower_mark_eV": -9.7, "upper_mark_eV": -3.0}, "Ga 4p": {"electrons_per_atom": 2.7, "centre_eV": -3.29, "lower_mark_eV": -6.8, "upper_mark_eV": -1.0}, "Al 3p": {"electrons_per_atom": 2.4, "centre_eV": -3.55, "lower_mark_eV": -7.7, "upper_mark_eV": -1.0}}, "states_at_the_fermi_level_per_eV_per_atom": 0.3, "mean_states_per_eV_per_atom_in_ranges_from_the_fermi_level": {"−1.5 to 0 eV": 0.27, "−0.3 to 0 eV": 0.24, "0 to 0.3 eV": 0.29, "0 to 1.5 eV": 0.47}, "shares_at_the_fermi_level_percent": {"Al 3p": 46, "Ca 3d": 16, "Ga 4p": 8, "Ga 4s": 3, "the rest": 27}, "states_at_the_fermi_level_per_eV_per_atom_of_its_element": {"Ca 3d": 0.23, "Ga 4s": 0.091, "Ga 4p": 0.24, "Al 3p": 0.19}}, "structure": {"cell": {"a": 4.312, "c": 11.108}, "sites": [["Ca", "1a", 0, 0, 0], ["Ca", "1b", 0.5, 0.5, 0.5009], ["Ga", "1a", 0, 0, 0.612], ["Al", "1a", 0, 0, 0.3884], ["Al", "1b", 0.5, 0.5, 0.1127], ["Al", "1b", 0.5, 0.5, 0.8831], ["Al", "2c", 0.5, 0, 0.2505], ["Al", "2c", 0.5, 0, 0.7453]], "relaxed_in": "r²SCAN", "starting_structure": "a guess, made by putting other elements into another crystal's structure, and relaxing or resizing it with learned potentials"}, "ground_state": {"method": "r²SCAN", "program": "our DFT code", "energy_above_hull_meV_per_atom": 0, "magnetic_order": "none"}, "notes_on_the_results": {"notes": ["Within 1.5 eV of the Fermi level the density of states, per eV and atom and averaged over about 0.1 eV, is highest (0.77) at the upper end of that range. Within 1.5 eV of the Fermi level it is lowest (0.19) at −0.55 eV."]}, "run_times": {"this_property": ["Our DFT code, r²SCAN single point with density of states, 2 runs (10 atoms, 256 k-points, 1,350-point k-mesh for the density of states): 16 to 19 s each on 16 vCPUs (AMD EPYC).", "Of these, the runs added for the analysis of the shells (methods run: r²SCAN) used 5.1 vCPU-minutes.", "Of these, the runs added for the analysis of the Fermi level (methods run: r²SCAN) used 4.3 vCPU-minutes.", "A calculation may also rest on runs that weren't added for it."]}}